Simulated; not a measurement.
{"material": "R-3 Y₆WO₁₂(11-20) on Pbca PdSe₂(001)", "family": "junctions of semiconductors and insulators", "design": {"substrate": "PdSe2", "film": "Y6WO12", "fit": 1}, "method": "One abrupt interface between two stoichiometric slabs in vacuum, at 0 K, with the film strained to the substrate. Indices are on the axes of each space group's standard setting. Each crystal was relaxed beforehand in r²SCAN+rVV10 in VASP. The learned potential PET-MAD ranked its faces and endings, and with D3 chose the arrangement, and but for magnetic metals and some other magnets set the film's thinning and inner displacements and each slab's far face, which DFT holds as they are. r²SCAN+rVV10 in our DFT code (PAW, 480 eV, dipole correction) relaxed up to 6 Å on each side of the interface, and the same atoms of each slab alone, for up to three pairs of endings. The values are those of the pair with the highest work of separation less the cost of its two cuts, which is the potential's less what the bare slabs gain in DFT. Band edges are those of the unstrained bulk crystals in HSE06, plus any spin–orbit shift, lined up by the atoms' potentials in each slab's middle, and followed to the interface along any field there. The spin–orbit shifts of PdSe₂ are HSE06's own, on that build. They're how far the whole zone's edges move, against the mean potential, when the coupling is turned on. The spin–orbit shifts of Y₆WO₁₂ are from r²SCAN in VASP.", "check_against_measurements": {"summary": "The valence offsets were compared with published measurements on 103 pairs, whatever face was measured, and the conduction offsets on 40, many of them derived from measured gaps. They were 0.91 and 0.93 eV off (root mean square). Half of the valence offsets were within 0.38 eV, but 19 missed by over 1 eV, and the worst by 3.9 eV. Sorted afterwards, those with a face that is said to be made neutral by a partly filled plane, or with a warning of a field, did no better than predicting no change, and those with a gap of over 6 eV were about 1.2 eV off. The work and the dipole are unchecked. About a fifth of the library was added after this comparison: most of its magnets, ordered alloys and semimetals, every crystal of over 24 atoms, and those with Pr, Nd or a noble gas.", "properties": {"valence offset": {"bar": "missed, with a mean error in a change of 0.92 eV, against a bar of 0.35 and 1.76 for predicting no change", "least_change_taken_as_resolved": "0.95 eV"}, "conduction offset": {"bar": "missed, with a mean error in a change of 0.70 eV, against a bar of 0.35 and 1.42 for predicting no change", "least_change_taken_as_resolved": "0.95 eV"}}}, "warnings": ["Nothing tests how far the two crystals would react in time, or whether this interface could be grown. Other faces, endings or oxygen contents can give very different values."], "caution": "Some of these results are doubtful; see the notes after them.", "substrate": {"formula": "PdSe2", "space_group": "Pbca", "lattice_lengths_A": [5.777, 5.901, 7.745], "face": "(001)", "cells_in_the_ending": 1, "outer_planes_before_relaxing": "Se₂, Pd₂ at 0.7 Å, Se₂ at 1.4 Å", "on_the_relaxed_bare_face": "each element's outermost atom lies at a depth of 0.0 Å for Se and 0.8 Å for Pd", "hse06_gap_eV": 0.6, "r2scan_rvv10_gap_without_spin_orbit_coupling_eV": 0.07, "spin_orbit_coupling_included": true, "bare_ionisation_energy_eV": 5.09, "bare_electron_affinity_eV": 4.49}, "film": {"formula": "Y6WO12", "space_group": "R-3", "lattice_lengths_A": [9.737, 9.737, 9.293], "face": "(11-20)", "cells_in_the_ending": 1, "outer_planes_before_relaxing": "YO, YO at 0.8 Å, O₂ at 1.1 Å, YO at 1.5 Å", "on_the_relaxed_bare_face": "each element's outermost atom lies at a depth of 0.0 Å for Y, 0.1 Å for O and 2.1 Å for W", "note": "The lattice lengths are the unstrained crystal's, and the bare levels the strained film's.", "hse06_gap_eV": 4.41, "r2scan_rvv10_gap_without_spin_orbit_coupling_eV": 3.46, "spin_orbit_coupling_included": true, "bare_ionisation_energy_eV": 4.96, "bare_electron_affinity_eV": 0.55}, "fit": "2 cells of Y₆WO₁₂(11-20) on 3 of PdSe₂(001), with [1-102] along [110], in 102.3 Å² and 260 atoms; the film is strained by +2.8% and −4.8% in the plane and +0.9% along its normal", "values": {"valence_offset_eV": -0.53, "conduction_offset_eV": 3.28, "work_of_separation_J_per_m2": 0.54, "shortest_distance_across_A": 2.94, "interface_dipole_eV": -0.66, "alignment": "straddling (type I), with the lower conduction edge in PdSe₂ and the higher valence edge in PdSe₂"}, "standard_errors": {}, "definitions": {"valence_offset_eV": "The film's valence edge less the substrate's.", "conduction_offset_eV": "The film's conduction edge less the substrate's.", "work_of_separation_J_per_m2": "The energy to part the interface into two relaxed slabs, with the film still strained.", "shortest_distance_across_A": "The shortest distance between an atom of the substrate and one of the film.", "interface_dipole_eV": "How far joining raises the film's levels against the substrate's, from where a common vacuum level puts them."}, "search": ["the learned potential PET-MAD, with D3's dispersion, relaxed 32 placings, and has a work of separation of 0.74 J/m² for this one", "PdSe₂ ends, before relaxing and in one cell of its face, in Se₂, Pd₂ at 0.7 Å, Se₂ at 1.4 Å", "Y₆WO₁₂ ends, before relaxing and in one cell of its face, in YO, YO at 0.8 Å, O₂ at 1.1 Å, YO at 1.5 Å"], "other_endings": [], "bonding": "shortest distance across 2.94 Å (O–Pd, the film's atom first); contacts within 1.17 times their covalent radii and 0.7 Å of both atoms' shortest: Y–Se 8.8 per nm² at 3.21–3.48 Å, Y–Pd 3.9 per nm² at 3.23–3.60 Å", "structure": {"cell_A": [[5.777, 5.901, 0.0], [-11.554, 5.901, 0.0], [0.0, 0.0, 56.0]], "symbols": "Se Se Pd Pd Se Se Se Se Pd Pd Se Se Se Se Pd Pd Se Se Se Se Pd Pd Se Se Se Se Pd Pd Se Se Se Se Pd Pd Se Se Se Se Pd Pd Se Se Se Se Pd Pd Se Se Se Se Pd Pd Se Se Se Se Pd Pd Se Se Se Se Pd Pd Se Se Se Se Pd Pd Se Se Se Se Pd Pd Se Se Se Se Pd Pd Se Se Se Se Pd Pd Se Se Se Se Pd Pd Se Se Se Se Pd Pd Se Se Se Se Pd Pd Se Se Y O O Y O O Y O O W O O Y O O Y O O Y Y O O Y O O Y O O W O O Y O O Y O O Y Y O O Y O O Y O O W O O Y O O Y O O Y Y O O Y O O Y O O W O O Y O O Y O O Y Y O O Y O O Y O O W O O Y O O Y O O Y Y O O Y O O Y O O W O O Y O O Y O O Y Y O O Y O O Y O O W O O Y O O Y O O Y Y O O Y O O Y O O W O O Y O O Y O O Y", "substrate_atoms": 108, "positions_from_the_learned_potential_A": [[-6.41, 5.23, 7.17], [-2.25, 8.18, 7.17], [-2.86, 5.94, 7.96], [-5.8, 8.89, 7.96], [-5.13, 6.62, 8.61], [-3.52, 9.57, 8.62], [-2.25, 6.59, 10.98], [-6.42, 3.64, 10.98], [-5.78, 5.9, 11.69], [-2.89, 8.85, 11.69], [-9.31, 5.2, 12.41], [-5.13, 8.15, 12.41], [-6.42, 5.2, 14.84], [-2.24, 8.15, 14.84], [-2.89, 5.9, 15.56], [-5.78, 8.85, 15.56], [-5.13, 6.6, 16.28], [-3.53, 9.55, 16.28], [-2.24, 6.6, 18.71], [-6.42, 3.65, 18.71], [-5.78, 5.9, 19.43], [-2.89, 8.85, 19.43], [-9.31, 5.2, 20.15], [-5.13, 8.15, 20.15], [-6.42, 5.2, 22.58], [-2.24, 8.15, 22.58], [-2.89, 5.9, 23.3], [-5.78, 8.85, 23.3], [-5.13, 6.6, 24.01], [-3.53, 9.55, 24.01], [-2.19, 6.66, 26.3], [-6.39, 3.68, 26.41], [-5.78, 5.98, 27.01], [-2.87, 8.9, 27.01], [-9.28, 5.18, 27.91], [-5.08, 8.21, 27.73], [-6.41, 11.13, 7.17], [-8.03, 8.18, 7.17], [-8.64, 5.94, 7.96], [-0.02, 2.99, 7.96], [0.64, 0.72, 8.61], [2.25, 3.67, 8.62], [-8.02, 6.59, 10.98], [-6.42, 9.54, 10.98], [0.0, 0.0, 11.69], [2.89, 2.95, 11.69], [2.24, 5.2, 12.41], [0.65, 2.25, 12.41], [-6.42, 11.1, 14.84], [-8.02, 8.15, 14.84], [-8.67, 5.9, 15.56], [-0.0, 2.95, 15.56], [0.65, 0.7, 16.28], [2.24, 3.65, 16.28], [-8.02, 6.6, 18.71], [-6.42, 9.55, 18.71], [0.0, 0.0, 19.43], [2.89, 2.95, 19.43], [2.24, 5.2, 20.15], [0.65, 2.25, 20.15], [-6.42, 11.1, 22.58], [-8.02, 8.15, 22.58], [-8.67, 5.9, 23.3], [-0.0, 2.95, 23.3], [0.64, 0.69, 24.02], [2.24, 3.64, 24.02], [-8.08, 6.67, 26.49], [-6.46, 9.65, 26.45], [0.03, 0.05, 27.27], [2.87, 3.03, 27.24], [2.21, 5.29, 27.92], [0.67, 2.28, 28.04], [-0.63, 5.23, 7.17], [-2.25, 2.28, 7.17], [2.92, 5.94, 7.96], [-5.8, 2.99, 7.96], [0.64, 6.62, 8.61], [-3.52, 3.67, 8.62], [3.53, 6.59, 10.98], [-0.64, 3.64, 10.98], [-0.0, 5.9, 11.69], [-2.89, 2.95, 11.69], [-3.53, 5.2, 12.41], [0.65, 8.15, 12.41], [-0.65, 5.2, 14.84], [-2.24, 2.25, 14.84], [2.89, 5.9, 15.56], [-5.78, 2.95, 15.56], [0.65, 6.6, 16.28], [-3.53, 3.65, 16.28], [3.53, 6.6, 18.71], [-0.65, 3.65, 18.71], [-0.0, 5.9, 19.43], [-2.89, 2.95, 19.43], [-3.53, 5.2, 20.15], [0.65, 8.15, 20.15], [-0.65, 5.2, 22.58], [-2.24, 2.25, 22.58], [2.89, 5.9, 23.3], [-5.78, 2.95, 23.3], [0.65, 6.59, 24.02], [-3.53, 3.64, 24.02], [3.58, 6.64, 26.53], [-0.58, 3.68, 26.53], [0.02, 5.97, 27.15], [-2.89, 3.02, 27.09], [-3.56, 5.3, 27.69], [0.67, 8.23, 27.89], [-4.99, 3.28, 48.83], [0.63, 7.04, 48.76], [-4.97, 5.29, 48.01], [2.68, 6.68, 47.92], [-3.08, 2.96, 48.06], [-3.43, 7.47, 47.79], [-1.22, 6.68, 47.51], [-1.0, 8.96, 47.7], [-0.36, 4.64, 47.13], [1.08, 3.59, 46.73], [-2.97, 5.57, 46.16], [3.05, 7.11, 45.86], [-2.39, 3.46, 45.95], [-0.17, 2.64, 45.51], [-0.56, 7.15, 45.55], [-6.5, 3.45, 45.19], [1.51, 4.56, 45.04], [-4.41, 3.05, 44.72], [1.46, 6.73, 44.4], [-2.19, 6.35, 44.13], [-2.06, 4.13, 43.84], [-2.09, 8.48, 43.42], [0.06, 3.78, 43.29], [-0.11, 5.99, 43.06], [-6.31, 4.59, 42.91], [-3.98, 3.79, 42.66], [-3.72, 6.0, 42.62], [2.44, 7.55, 42.36], [4.0, 6.54, 41.82], [-0.23, 8.49, 41.28], [0.16, 4.14, 41.02], [0.42, 6.34, 40.98], [2.75, 5.55, 40.73], [-3.45, 4.14, 40.57], [-3.62, 6.35, 40.35], [-1.46, 1.65, 40.22], [-1.52, 6.0, 39.8], [-1.42, 3.79, 39.53], [-5.03, 3.39, 39.19], [0.85, 7.09, 38.92], [-4.98, 5.53, 38.51], [2.95, 6.73, 38.38], [-3.0, 3.04, 38.15], [-3.42, 7.54, 37.99], [-1.09, 6.74, 37.75], [-0.83, 8.95, 37.71], [-0.44, 4.6, 37.45], [1.11, 3.59, 36.91], [-3.11, 5.54, 36.36], [3.05, 7.09, 36.11], [-2.47, 3.39, 36.06], [-0.14, 2.6, 35.82], [-0.56, 7.09, 35.66], [-6.51, 3.4, 35.44], [1.42, 4.61, 35.31], [-4.38, 3.05, 34.92], [1.52, 6.74, 34.6], [-2.13, 6.36, 34.3], [-2.04, 4.14, 34.01], [-2.18, 8.54, 33.7], [0.04, 3.74, 33.48], [-0.12, 5.96, 33.2], [-6.26, 4.52, 33.25], [-4.05, 3.74, 32.78], [-3.71, 5.99, 32.83], [2.29, 7.52, 32.59], [4.03, 6.54, 32.02], [-0.31, 8.44, 31.59], [0.26, 4.14, 31.13], [0.54, 6.41, 31.22], [2.76, 5.54, 31.07], [-3.35, 4.21, 30.7], [-3.38, 6.39, 30.73], [-1.53, 1.9, 30.75], [-1.3, 6.06, 30.02], [-1.45, 3.89, 29.86], [-10.77, 6.23, 48.83], [-5.15, 9.99, 48.76], [0.81, 2.34, 48.01], [-3.1, 9.63, 47.92], [-8.86, 5.92, 48.06], [2.35, 4.52, 47.79], [-7.0, 9.63, 47.51], [4.78, 6.01, 47.7], [-6.14, 7.59, 47.13], [-4.7, 6.54, 46.73], [-8.75, 8.52, 46.16], [-2.73, 10.06, 45.86], [-8.16, 6.41, 45.95], [-5.94, 5.59, 45.51], [-6.34, 10.1, 45.55], [-0.72, 0.5, 45.19], [-4.27, 7.51, 45.04], [-10.19, 6.0, 44.72], [-4.32, 9.68, 44.4], [-7.96, 9.3, 44.13], [-7.84, 7.08, 43.84], [3.69, 5.53, 43.42], [-5.72, 6.73, 43.29], [-5.89, 8.94, 43.06], [-0.53, 1.64, 42.91], [-9.76, 6.74, 42.66], [2.06, 3.05, 42.62], [-3.33, 10.5, 42.36], [-1.78, 9.49, 41.82], [-6.0, 11.44, 41.28], [-5.62, 7.09, 41.02], [-5.36, 9.29, 40.98], [-3.03, 8.5, 40.73], [-9.22, 7.09, 40.57], [2.16, 3.4, 40.35], [-7.24, 4.61, 40.22], [-7.3, 8.95, 39.8], [-7.2, 6.74, 39.53], [-10.8, 6.34, 39.19], [-4.93, 10.04, 38.92], [0.8, 2.58, 38.51], [-2.83, 9.68, 38.38], [-8.78, 5.99, 38.15], [2.36, 4.59, 37.99], [-6.87, 9.69, 37.75], [4.95, 6.0, 37.71], [-6.22, 7.55, 37.45], [-4.67, 6.54, 36.91], [-8.89, 8.49, 36.36], [-2.73, 10.04, 36.11], [-8.24, 6.34, 36.06], [-5.92, 5.55, 35.82], [-6.34, 10.04, 35.66], [-0.73, 0.45, 35.44], [-4.35, 7.56, 35.31], [-10.16, 6.0, 34.9], [-4.27, 9.68, 34.59], [-7.9, 9.3, 34.29], [-7.82, 7.08, 34.0], [3.61, 5.59, 33.73], [-5.74, 6.68, 33.45], [-5.89, 8.9, 33.18], [-0.5, 1.59, 33.24], [-9.84, 6.67, 32.77], [2.05, 3.0, 32.85], [-3.5, 10.44, 32.57], [-1.76, 9.49, 32.01], [-6.06, 11.41, 31.59], [-5.48, 7.09, 31.05], [-5.25, 9.36, 31.2], [-3.0, 8.56, 30.92], [-9.18, 7.14, 30.66], [2.33, 3.41, 30.74], [-7.25, 4.91, 30.82], [-7.15, 9.01, 30.08], [-7.25, 6.86, 29.84]], "relaxed_positions_A": [[-6.41, 5.23, 7.17], [-2.25, 8.18, 7.17], [-2.86, 5.94, 7.96], [-5.8, 8.89, 7.96], [-5.13, 6.62, 8.61], [-3.52, 9.57, 8.62], [-2.25, 6.59, 10.98], [-6.42, 3.64, 10.98], [-5.78, 5.9, 11.69], [-2.89, 8.85, 11.69], [-9.31, 5.2, 12.41], [-5.13, 8.15, 12.41], [-6.42, 5.2, 14.84], [-2.24, 8.15, 14.84], [-2.89, 5.9, 15.56], [-5.78, 8.85, 15.56], [-5.13, 6.6, 16.28], [-3.53, 9.55, 16.28], [-2.24, 6.6, 18.71], [-6.42, 3.65, 18.71], [-5.78, 5.9, 19.43], [-2.89, 8.85, 19.43], [-9.31, 5.2, 20.15], [-5.13, 8.15, 20.15], [-6.42, 5.2, 22.58], [-2.24, 8.15, 22.58], [-2.89, 5.9, 23.3], [-5.78, 8.85, 23.3], [-5.13, 6.6, 24.02], [-3.53, 9.55, 24.02], [-2.18, 6.66, 26.34], [-6.38, 3.69, 26.4], [-5.77, 5.99, 26.96], [-2.87, 8.91, 27.0], [-9.29, 5.19, 27.89], [-5.08, 8.22, 27.73], [-6.41, 11.13, 7.17], [-8.03, 8.18, 7.17], [-8.64, 5.94, 7.96], [-0.02, 2.99, 7.96], [0.64, 0.72, 8.61], [2.25, 3.67, 8.62], [-8.02, 6.59, 10.98], [-6.42, 9.54, 10.98], [0.0, 0.0, 11.69], [2.89, 2.95, 11.69], [2.24, 5.2, 12.41], [0.65, 2.25, 12.41], [-6.42, 11.1, 14.84], [-8.02, 8.15, 14.84], [-8.67, 5.9, 15.56], [0.0, 2.95, 15.56], [0.65, 0.7, 16.28], [2.24, 3.65, 16.28], [-8.02, 6.6, 18.71], [-6.42, 9.55, 18.71], [0.0, 0.0, 19.43], [2.89, 2.95, 19.43], [2.24, 5.2, 20.15], [0.65, 2.25, 20.15], [-6.42, 11.1, 22.58], [-8.02, 8.15, 22.58], [-8.67, 5.9, 23.3], [0.0, 2.95, 23.3], [0.64, 0.7, 24.03], [2.24, 3.65, 24.03], [-8.08, 6.69, 26.46], [-6.46, 9.67, 26.44], [0.02, 0.06, 27.26], [2.89, 3.03, 27.26], [2.25, 5.3, 27.95], [0.69, 2.27, 28.07], [-0.63, 5.23, 7.17], [-2.25, 2.28, 7.17], [2.92, 5.94, 7.96], [-5.8, 2.99, 7.96], [0.64, 6.62, 8.61], [-3.52, 3.67, 8.62], [3.53, 6.59, 10.98], [-0.64, 3.64, 10.98], [0.0, 5.9, 11.69], [-2.89, 2.95, 11.69], [-3.53, 5.2, 12.41], [0.65, 8.15, 12.41], [-0.65, 5.2, 14.84], [-2.24, 2.25, 14.84], [2.89, 5.9, 15.56], [-5.78, 2.95, 15.56], [0.65, 6.6, 16.28], [-3.53, 3.65, 16.28], [3.53, 6.6, 18.71], [-0.65, 3.65, 18.71], [0.0, 5.9, 19.43], [-2.89, 2.95, 19.43], [-3.53, 5.2, 20.15], [0.65, 8.15, 20.15], [-0.65, 5.2, 22.58], [-2.24, 2.25, 22.58], [2.89, 5.9, 23.3], [-5.78, 2.95, 23.3], [0.65, 6.6, 24.02], [-3.53, 3.65, 24.03], [3.56, 6.67, 26.51], [-0.58, 3.7, 26.54], [0.01, 5.97, 27.26], [-2.89, 3.03, 27.11], [-3.57, 5.31, 27.75], [0.66, 8.25, 27.93], [-5.0, 3.26, 48.81], [0.62, 7.02, 48.74], [-4.98, 5.27, 47.99], [2.67, 6.67, 47.9], [-3.09, 2.95, 48.04], [-3.43, 7.45, 47.78], [-1.23, 6.66, 47.49], [-1.01, 8.94, 47.68], [-0.37, 4.63, 47.11], [1.07, 3.57, 46.71], [-2.98, 5.56, 46.14], [3.04, 7.1, 45.84], [-2.4, 3.44, 45.93], [-0.17, 2.62, 45.49], [-0.57, 7.13, 45.53], [-6.51, 3.44, 45.17], [1.5, 4.55, 45.02], [-4.42, 3.03, 44.7], [1.45, 6.71, 44.38], [-2.2, 6.33, 44.11], [-2.07, 4.12, 43.82], [-2.1, 8.46, 43.4], [0.05, 3.77, 43.27], [-0.12, 5.98, 43.04], [-6.32, 4.57, 42.89], [-3.99, 3.77, 42.64], [-3.73, 5.98, 42.6], [2.44, 7.53, 42.34], [3.99, 6.53, 41.8], [-0.23, 8.47, 41.26], [0.15, 4.12, 41.0], [0.41, 6.33, 40.96], [2.74, 5.54, 40.71], [-3.46, 4.13, 40.55], [-3.63, 6.34, 40.33], [-1.47, 1.64, 40.2], [-1.53, 5.98, 39.78], [-1.43, 3.78, 39.52], [-5.04, 3.38, 39.17], [0.84, 7.07, 38.9], [-4.99, 5.51, 38.49], [2.94, 6.72, 38.36], [-3.01, 3.03, 38.13], [-3.43, 7.52, 37.98], [-1.1, 6.72, 37.73], [-0.84, 8.93, 37.69], [-0.45, 4.58, 37.43], [1.1, 3.58, 36.89], [-3.12, 5.52, 36.34], [3.04, 7.07, 36.09], [-2.48, 3.38, 36.05], [-0.15, 2.58, 35.8], [-0.57, 7.08, 35.64], [-6.52, 3.39, 35.42], [1.42, 4.59, 35.29], [-4.4, 3.05, 34.88], [1.5, 6.73, 34.6], [-2.15, 6.34, 34.31], [-2.05, 4.12, 33.97], [-2.18, 8.51, 33.65], [0.04, 3.74, 33.52], [-0.14, 5.95, 33.17], [-6.27, 4.52, 33.21], [-4.05, 3.73, 32.77], [-3.72, 5.98, 32.82], [2.29, 7.51, 32.57], [4.03, 6.54, 32.0], [-0.33, 8.43, 31.53], [0.28, 4.13, 31.1], [0.56, 6.41, 31.23], [2.74, 5.56, 31.0], [-3.35, 4.21, 30.66], [-3.34, 6.4, 30.76], [-1.53, 1.86, 30.68], [-1.26, 6.06, 29.91], [-1.43, 3.87, 29.86], [-10.78, 6.21, 48.81], [-5.16, 9.97, 48.74], [0.8, 2.32, 47.99], [-3.11, 9.62, 47.9], [-8.86, 5.9, 48.04], [2.34, 4.5, 47.78], [-7.01, 9.61, 47.49], [4.77, 5.99, 47.68], [-6.15, 7.58, 47.11], [-4.71, 6.52, 46.71], [-8.76, 8.51, 46.14], [-2.74, 10.05, 45.84], [-8.17, 6.39, 45.93], [-5.95, 5.57, 45.49], [-6.35, 10.08, 45.53], [-0.73, 0.49, 45.17], [-4.28, 7.5, 45.02], [-10.2, 5.98, 44.7], [-4.33, 9.66, 44.38], [-7.97, 9.28, 44.11], [-7.84, 7.07, 43.82], [3.68, 5.51, 43.4], [-5.73, 6.72, 43.27], [-5.9, 8.93, 43.04], [-0.54, 1.62, 42.89], [-9.77, 6.72, 42.64], [2.05, 3.03, 42.6], [-3.34, 10.48, 42.34], [-1.79, 9.48, 41.8], [-6.01, 11.42, 41.26], [-5.63, 7.07, 41.0], [-5.36, 9.28, 40.96], [-3.04, 8.49, 40.71], [-9.23, 7.08, 40.55], [2.15, 3.39, 40.33], [-7.25, 4.59, 40.2], [-7.3, 8.93, 39.78], [-7.21, 6.73, 39.52], [-10.81, 6.33, 39.17], [-4.94, 10.02, 38.9], [0.79, 2.56, 38.49], [-2.84, 9.67, 38.36], [-8.79, 5.98, 38.13], [2.35, 4.57, 37.98], [-6.88, 9.68, 37.73], [4.94, 5.98, 37.69], [-6.23, 7.53, 37.43], [-4.68, 6.53, 36.89], [-8.9, 8.47, 36.34], [-2.74, 10.02, 36.09], [-8.25, 6.33, 36.05], [-5.93, 5.54, 35.8], [-6.34, 10.03, 35.64], [-0.74, 0.44, 35.42], [-4.36, 7.54, 35.29], [-10.18, 5.99, 34.86], [-4.28, 9.67, 34.59], [-7.92, 9.28, 34.3], [-7.83, 7.05, 33.96], [3.6, 5.55, 33.68], [-5.74, 6.67, 33.5], [-5.91, 8.88, 33.16], [-0.51, 1.59, 33.19], [-9.85, 6.65, 32.75], [2.05, 2.98, 32.84], [-3.5, 10.43, 32.55], [-1.76, 9.49, 31.99], [-6.09, 11.38, 31.56], [-5.44, 7.08, 30.99], [-5.23, 9.35, 31.2], [-3.01, 8.57, 30.87], [-9.21, 7.14, 30.57], [2.36, 3.42, 30.78], [-7.27, 4.91, 30.77], [-7.14, 9.01, 30.0], [-7.23, 6.84, 29.83]], "largest_force_eV_per_A": 0.025}, "notes_on_the_results": {"warnings": ["The comparison with measurements had no search of the whole zone, and took every spin–orbit shift from r²SCAN, so it doesn't test how the edges of PdSe₂ are found here."]}, "run_times": ["structure search with the learned potential PET-MAD and D3 (260 atoms): 343 s on 16 vCPUs (Intel Xeon).", "r²SCAN+rVV10 potentials and edges of a bulk crystal in our DFT code, 2 runs (12 to 19 atoms): 6 to 7 s each on 16 vCPUs (AMD EPYC, Intel Xeon).", "HSE06 band edges of a bulk crystal in our DFT code (12 atoms): 19 s on 16 vCPUs (AMD EPYC).", "HSE06 band edges of a bulk crystal in our DFT code (19 atoms): 8 s on 60 vCPUs (AMD EPYC).", "r²SCAN+rVV10 relaxation of a slab in our DFT code, 3 runs (108 to 260 atoms): 209 to 3,506 s each on 16 vCPUs (Intel Xeon).", "r²SCAN+rVV10 single point of a slab in our DFT code (260 atoms): 717 s on 60 vCPUs (Intel Xeon).", "r²SCAN+rVV10 single point of a slab in our DFT code, 2 runs (108 to 152 atoms): 121 to 249 s each on 16 vCPUs (Intel Xeon).", "HSE06 band edges of PdSe₂, at listed points and over the zone, in our DFT code (12 atoms): 21 s on 16 vCPUs (AMD EPYC).", "HSE06 band edges of PdSe₂ over the zone, without and with spin–orbit coupling, each started from r²SCAN, in our DFT code (12 atoms): 339 s on 16 vCPUs (Intel Xeon).", "HSE06 band edges of Y₆WO₁₂, at listed points and over the zone, in our DFT code (19 atoms): 19 s on 16 vCPUs (AMD EPYC)."]}